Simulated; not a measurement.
{"series": "Ni clusters on 4H-SiC(0001), with one H on each top Si atom", "what_changes": "the number of atoms", "about": "These values are gathered from the members' own records, and the series may have further members that aren't given here. A pair of members is compared in the methods that have both. The methods disagree on it if two put it in opposite orders, each by more than any stated margin, and it's otherwise too close to tell if one is within that margin. Signs are counted likewise. A percentage is null where the mean size is within the margin. Agreement between methods doesn't show that they're right.", "quantities": [{"quantity": "energy per atom over the bulk metal, in eV", "methods_and_checks": ["Slab DFT in our DFT code, on the lowest flat and heaped clusters that a search with learned potentials and DFT found. Each semilocal method relaxed those, and any hybrid's or VASP's values are single points. A positive binding is a gain. One that breaks or much stretches a bond of the slab counts as reacted, and is used only where no other was found, or where most clusters react. A cluster is heaped if an atom sits on top of others, or stands over 1.2 Å above one and clearly further from the slab, so an upright one counts. Any other is called flat, and can be tilted, puckered or even three-dimensional. Either may be a saddle. This method missed our own marks against measurements. In r²SCAN+rVV10, dimers' binding on metals had a median error of 47% (0.09 eV; always guessing the measured median gives 34%), too strong in 6 of 14, with the right sign in 10 of 11 changes over 0.1 eV. Lone atoms' binding, nearly all on metals, had a median error of 26% (0.53 eV; always guessing the measured median gives 15%), too strong in 21 of 26, with the right sign in 48 of 62 changes over 0.1 eV. Whether the flat cluster of six is the lower gave the observed wetting in 50 of 59 pairs, and wrongly said 'wets' in 9 and 'does not wet' in 0, while guessing that metals alone are wetted gets 50. No nitride, silica or passivated face was among these. The search can miss a form's lowest cluster, and the slab, its mesh or a sheet's cell can be too small. A search of twice the effort from another seed, on 25 random pairs whose surface mostly stays intact, ended over 0.1 eV lower for 8 of 129 structures and as much higher for 1 (by at most 1.2 eV, or 11% of that one's binding against free atoms). It found 6 forms that the first hadn't, and missed 3. With a denser mesh (and a metal one layer thicker) or a wider sheet, the binding per atom of 12 clusters of four against free atoms moved by at most 0.09 eV (2%). Heaped less flat moved by at most 0.11 eV (10% of its mean size), but for one case whose new search missed the lowest heap, by 2.0 eV."], "members": [{"member": "2 atoms", "note": "The surface reacts, and a lower structure may well have been missed.", "r²SCAN+rVV10": 1.67, "PBEsol": 1.25, "rev-vdW-DF2": 1.54}, {"member": "3 atoms", "note": "The surface reacts, and a lower structure may well have been missed.", "r²SCAN+rVV10": 1.58, "PBEsol": 1.19, "rev-vdW-DF2": 1.46}], "agreement": {"margin": 0.04, "all methods": {"on_each_member's_sign": {"agree": 2, "disagree": 0}, "on_each_pair's_order": {"agree": 1, "disagree": 0}}, "PBEsol against r²SCAN+rVV10": {"on_each_member's_sign": {"agree": 2, "disagree": 0}, "on_each_pair's_order": {"agree": 1, "disagree": 0}, "mean_difference": -0.405, "mean_absolute_difference_as_percent_of_the_mean_size": 24.9, "mean_absolute_difference_in_changes_between_members_as_percent_of_their_mean_size": 33.3}, "rev-vdW-DF2 against r²SCAN+rVV10": {"on_each_member's_sign": {"agree": 2, "disagree": 0}, "on_each_pair's_order": {"agree": 1, "disagree": 0}, "mean_difference": -0.125, "mean_absolute_difference_as_percent_of_the_mean_size": 7.7, "mean_absolute_difference_in_changes_between_members_as_percent_of_their_mean_size": 11.1}}}]}